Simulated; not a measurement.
{"formula": "SrTiV2O8", "space_group": "C2/c", "property": "band gap", "method": {"name": "HSE06, without phonons or spin–orbit coupling, but for the values that name the coupling", "program": "dft", "known_error": "In our tests on 25 oxides of early transition metals to which it gave 2 to 4 eV, HSE06 missed the measured gap, mostly an edge of absorption, by 0.4 eV on average, and was usually too wide."}, "notes": ["HSE06's band edges were sought on its k-mesh, at points where the ground state's bands lie at or near their edges, and where its own levels pointed to a narrower gap. So a place that symmetry doesn't fix is usually taken from those bands, and is only rough.", "Coordinates of k are in the reciprocal axes of the conventional cell."], "values": {"band_gap_eV": 3.94, "gap_type": "indirect", "valence_top_at": "near k = (0.53, 0, 0.28)", "conduction_bottom_at": "Γ", "least_direct_gap_eV": 4.01, "least_direct_gap_at": "near k = (0.17, 0, −0.07)", "band_gap_with_spin_orbit_eV": 3.94}, "structure": {"cell": {"a": 16.464, "b": 5.579, "c": 8.578, "beta": 119.74}, "sites": [["Sr", "4e", 0, 0.6674, 0.25], ["Ti", "4c", 0.25, 0.25, 0], ["V", "8f", 0.1427, 0.2296, 0.2613], ["O", "8f", 0.0376, 0.2829, 0.0904], ["O", "8f", 0.1402, 0.0486, 0.8536], ["O", "8f", 0.1661, 0.4703, 0.4082], ["O", "8f", 0.2229, 0.2248, 0.1923]], "relaxed_in": "r²SCAN", "starting_structure": "a guess, made by putting other elements into another crystal's structure, and relaxing or resizing it with learned potentials"}, "ground_state": {"method": "r²SCAN", "program": "dft", "energy_above_hull_meV_per_atom": 0, "band_gap_eV": 2.84, "magnetic_order": "none"}, "notes_on_the_results": {"notes": ["Spin–orbit coupling doesn't change the gap in r²SCAN on this structure, and so is taken not to change HSE06's."]}, "run_times": {"this_property": ["HSE06 single point with band energies (24 atoms, 36 k-points, bands at 6 k-points): 40 s on 16 vCPUs (AMD EPYC).", "r²SCAN+SOC single point with band energies (24 atoms, 24 k-points, with a search for the band edges over many further k-points): 25 s on 16 vCPUs (AMD EPYC).", "Together these used 17 vCPU-minutes.", "Of these, the runs added for a study of the band edges with spin–orbit coupling (methods run: r²SCAN+SOC) used 6.7 vCPU-minutes.", "A calculation may also rest on runs that weren't added for it."]}}